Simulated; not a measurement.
{"material": "amorphous Si₅₇La₄₃ oxynitride with 12% N", "family": "silicate, aluminate and oxynitride glasses", "design": {"Al": 0, "Mg": 0, "Sr": 0, "La": 43, "Y": 0, "Sc": 0, "Ta": 0, "Ti": 0, "nitrogen": 12}, "nominal_atomic_percent": {"Si": 21.24, "La": 16.02, "O": 55.21, "N": 7.53}, "method": "One small cell of this glass, which a learned potential quenched from the melt. r²SCAN in the DFT code relaxed the atoms without spin, in a cell whose volume the potential had set, and HSE06 was run on the result. A gap lies between a cell's highest filled and lowest empty levels at Γ, so tail and defect states count. The formation energy is from the elements' crystals and O₂ and N₂ molecules, with no correction. The quench is many orders of magnitude faster than any real melt's, and the glass has no hydrogen or pores, so a deposited film may be denser or lighter. This composition may crystallise, unmix or lose nitrogen when it is really melted.", "check_against_measurements": "None of these values has been checked against measurements.", "atoms_in_the_cell": {"La": 12, "N": 6, "O": 43, "Si": 17}, "shows_crystalline_order": false, "formation_energy_ev_per_atom": -3.035, "r2scan_gap_ev": 3.906, "hse06_gap_ev": 4.914, "relaxation": {"converged": true, "steps": 7, "energy_change_ev": -0.148, "largest_force_left_ev_per_angstrom": 0.05}, "structure_from_the_learned_potential": {"cubic_cell_side_angstrom": 10.397, "positions_angstrom": {"La": [[2.674, 2.501, 9.342], [9.753, 2.355, 4.694], [10.384, 9.21, 10.005], [0.928, 6.165, 5.641], [4.24, 0.596, 1.903], [7.193, 0.769, 7.931], [3.851, 2.971, 5.473], [4.351, 8.251, 8.975], [9.609, 6.097, 1.782], [8.125, 9.711, 3.335], [7.657, 7.054, 7.226], [5.107, 5.512, 1.817]], "N": [[2.511, 6.362, 8.12], [4.332, 3.881, 7.785], [1.11, 8.396, 1.6], [7.48, 2.147, 9.902], [10.345, 0.452, 2.683], [5.611, 4.346, 10.21]], "O": [[2.292, 9.761, 3.565], [8.397, 8.352, 0.93], [7.77, 1.707, 3.53], [10.081, 8.447, 3.79], [7.205, 4.61, 7.997], [5.824, 7.355, 0.448], [4.611, 9.283, 4.609], [6.308, 9.681, 1.76], [9.562, 3.379, 8.777], [8.662, 10.297, 5.574], [5.207, 6.17, 7.968], [2.444, 7.727, 5.208], [0.711, 3.054, 2.469], [2.927, 6.659, 0.381], [9.429, 5.217, 6.913], [4.798, 1.709, 10.226], [1.138, 5.588, 3.125], [3.515, 9.154, 0.57], [9.76, 7.95, 6.56], [5.891, 8.831, 6.929], [7.145, 6.231, 5.304], [1.776, 4.434, 10.006], [6.641, 9.309, 9.471], [1.734, 10.3, 8.789], [1.488, 3.582, 4.798], [8.987, 4.594, 4.074], [3.591, 7.662, 2.735], [3.326, 3.951, 2.899], [8.381, 2.679, 6.586], [2.435, 1.732, 7.034], [3.41, 5.312, 5.793], [0.815, 10.235, 6.241], [3.423, 9.663, 6.95], [9.223, 9.943, 8.061], [5.109, 1.674, 3.843], [7.272, 6.014, 2.691], [10.076, 1.774, 0.324], [2.123, 1.343, 1.082], [8.921, 4.176, 0.83], [0.411, 6.805, 9.89], [6.048, 2.826, 1.811], [5.36, 0.933, 6.388], [6.359, 3.984, 4.118]], "Si": [[9.74, 9.561, 6.544], [3.698, 5.45, 7.357], [0.756, 9.36, 2.962], [1.803, 5.993, 9.617], [4.878, 9.817, 6.147], [5.648, 4.614, 8.579], [2.067, 0.178, 7.242], [6.055, 2.739, 0.156], [2.702, 7.981, 1.348], [1.756, 4.098, 3.242], [8.679, 3.952, 7.541], [8.951, 2.922, 10.239], [7.506, 5.234, 4.11], [0.636, 1.622, 1.66], [6.805, 8.653, 0.565], [3.233, 8.515, 4.127], [6.398, 2.509, 3.368]]}}, "structure_relaxed_by_dft": {"cubic_cell_side_angstrom": 10.397, "positions_angstrom": {"La": [[2.677, 2.537, 9.356], [9.722, 2.387, 4.719], [10.373, 9.273, 10.09], [0.907, 6.169, 5.597], [4.252, 0.624, 1.911], [7.206, 0.729, 7.902], [3.839, 2.966, 5.495], [4.363, 8.251, 8.99], [9.672, 6.097, 1.745], [8.122, 9.701, 3.325], [7.68, 7.026, 7.21], [5.105, 5.489, 1.815]], "N": [[2.483, 6.337, 8.085], [4.309, 3.88, 7.792], [1.153, 8.356, 1.588], [7.493, 2.153, 9.901], [10.342, 0.386, 2.571], [5.592, 4.329, 10.207]], "O": [[2.289, 9.76, 3.541], [8.38, 8.387, 0.932], [7.8, 1.743, 3.501], [10.078, 8.423, 3.735], [7.19, 4.609, 8.002], [5.843, 7.332, 0.449], [4.595, 9.306, 4.625], [6.289, 9.658, 1.798], [9.573, 3.446, 8.806], [8.687, 10.336, 5.584], [5.202, 6.173, 7.982], [2.436, 7.75, 5.206], [0.687, 3.023, 2.502], [2.945, 6.68, 0.34], [9.403, 5.233, 6.918], [4.812, 1.691, 10.226], [1.17, 5.56, 3.116], [3.565, 9.16, 0.594], [9.726, 7.913, 6.407], [5.899, 8.856, 6.938], [7.112, 6.275, 5.274], [1.755, 4.466, 10.031], [6.572, 9.346, 9.509], [1.745, 10.287, 8.824], [1.474, 3.576, 4.823], [9.004, 4.639, 4.127], [3.621, 7.652, 2.746], [3.315, 3.876, 2.906], [8.388, 2.671, 6.641], [2.413, 1.722, 7.04], [3.445, 5.312, 5.761], [0.813, 10.195, 6.29], [3.413, 9.648, 6.971], [9.187, 9.788, 8.054], [5.137, 1.691, 3.873], [7.286, 6.027, 2.679], [10.111, 1.818, 0.299], [2.138, 1.356, 1.092], [8.915, 4.18, 0.859], [0.394, 6.837, 9.855], [6.036, 2.821, 1.815], [5.327, 0.942, 6.413], [6.375, 4.002, 4.11]], "Si": [[9.735, 9.519, 6.524], [3.698, 5.458, 7.332], [0.765, 9.324, 2.92], [1.781, 6.014, 9.596], [4.859, 9.825, 6.17], [5.632, 4.62, 8.576], [2.063, 0.166, 7.274], [6.062, 2.729, 0.159], [2.746, 7.975, 1.344], [1.759, 4.065, 3.258], [8.675, 3.965, 7.566], [8.959, 2.948, 10.245], [7.514, 5.259, 4.097], [0.645, 1.627, 1.643], [6.784, 8.662, 0.581], [3.234, 8.522, 4.121], [6.412, 2.527, 3.373]]}}, "run_times": ["a learned potential's quench at 7 K/ps in LAMMPS, 4 melts to a run, 4 runs (400 atoms): 4,101 to 4,192 s each on 4 vCPUs (AMD EPYC).", "a learned potential's quench of 6 small cells in LAMMPS (78 atoms): 167 s on 4 vCPUs (AMD EPYC).", "r²SCAN relaxation, 6 runs (78 to 83 atoms): 25 to 54 s each on 16 vCPUs (AMD EPYC, Intel Xeon).", "r²SCAN single point, 6 runs (78 to 83 atoms): 7 to 11 s each on 16 vCPUs (AMD EPYC, Intel Xeon).", "HSE06 single point, 6 runs (78 to 83 atoms): 14 to 46 s each on 16 vCPUs (AMD EPYC, Intel Xeon)."]}